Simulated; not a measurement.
{"series": "Sn clusters on α-cristobalite SiO₂(101) with 4.9 F per nm²", "what_changes": "the number of atoms", "about": "These values are gathered from the members' own records, and the series may have further members that aren't given here. A pair of members is compared in the methods that have both. The methods disagree on it if two put it in opposite orders, each by more than any stated margin, and it's otherwise too close to tell if one is within that margin. Signs are counted likewise. A percentage is null where the mean size is within the margin. Agreement between methods doesn't show that they're right.", "quantities": [{"quantity": "heaped less flat, for the whole cluster (positive if flat is lower), in eV", "methods_and_checks": ["Slab DFT in our DFT code, on the lowest flat and heaped clusters that a search with learned potentials and DFT found. Each semilocal method relaxed those, and any hybrid's or VASP's values are single points. A positive binding is a gain. One that breaks or much stretches a bond of the slab counts as reacted, and is used only where no other was found, or where most clusters react. A cluster is heaped if an atom sits on top of others, or stands over 1.2 Å above one and clearly further from the slab, so an upright one counts. Any other is called flat, and can be tilted, puckered or even three-dimensional. Either may be a saddle. This method missed our own marks against measurements. In r²SCAN+rVV10, dimers' binding on metals had a median error of 47% (0.09 eV; always guessing the measured median gives 34%), too strong in 6 of 14, with the right sign in 10 of 11 changes over 0.1 eV. Lone atoms' binding, nearly all on metals, had a median error of 26% (0.53 eV; always guessing the measured median gives 15%), too strong in 21 of 26, with the right sign in 48 of 62 changes over 0.1 eV. Whether the flat cluster of six is the lower gave the observed wetting in 50 of 59 pairs, and wrongly said 'wets' in 9 and 'does not wet' in 0, while guessing that metals alone are wetted gets 50. No nitride, silica or passivated face was among these. The search can miss a form's lowest cluster, and the slab, its mesh or a sheet's cell can be too small. A search of twice the effort from another seed, on 25 random pairs whose surface mostly stays intact, ended over 0.1 eV lower for 8 of 129 structures and as much higher for 1 (by at most 1.2 eV, or 11% of that one's binding against free atoms). It found 6 forms that the first hadn't, and missed 3. With a denser mesh (and a metal one layer thicker) or a wider sheet, the binding per atom of 12 clusters of four against free atoms moved by at most 0.09 eV (2%). Heaped less flat moved by at most 0.11 eV (10% of its mean size), but for one case whose new search missed the lowest heap, by 2.0 eV."], "members": [{"member": "2 atoms", "note": "Its flat form's atoms differ in height by 1.1 Å, so that form isn't a level layer. Its own record lists doubts.", "r²SCAN+rVV10": 0.01, "PBEsol": -0.01, "rev-vdW-DF2": 0.01, "HSE06+D3(BJ)": 0.03}, {"member": "3 atoms", "note": "Its own record lists doubts.", "r²SCAN+rVV10": 0.1, "PBEsol": 0.04, "rev-vdW-DF2": 0.03}, {"member": "4 atoms", "note": "Its flat form's atoms differ in height by 1.8 Å, so that form isn't a level layer. Its own record lists doubts.", "r²SCAN+rVV10": 0.0, "PBEsol": -0.03, "rev-vdW-DF2": 0.0, "HSE06+D3(BJ)": 0.01}, {"member": "5 atoms", "note": "Its flat form's atoms differ in height by 1.9 Å, so that form isn't a level layer. Its own record lists doubts.", "r²SCAN+rVV10": -0.53, "PBEsol": -0.56, "rev-vdW-DF2": -0.49}, {"member": "6 atoms", "note": "Its flat form's atoms differ in height by 0.9 Å, so that form isn't a level layer. Its own record lists doubts.", "r²SCAN+rVV10": -1.55, "PBEsol": -1.66, "rev-vdW-DF2": -1.44, "HSE06+D3(BJ)": -1.49}], "agreement": {"margin": 0.05, "all methods": {"on_each_member's_sign": {"agree": 2, "disagree": 0, "too_close_to_tell": 3}, "on_each_pair's_order": {"agree": 7, "disagree": 0, "too_close_to_tell": 3}}, "PBEsol against r²SCAN+rVV10": {"on_each_member's_sign": {"agree": 2, "disagree": 0, "too_close_to_tell": 3}, "on_each_pair's_order": {"agree": 8, "disagree": 0, "too_close_to_tell": 2}, "mean_difference": -0.05, "mean_absolute_difference_as_percent_of_the_mean_size": 11.4, "mean_absolute_difference_in_changes_between_members_as_percent_of_their_mean_size": 5.5}, "rev-vdW-DF2 against r²SCAN+rVV10": {"on_each_member's_sign": {"agree": 2, "disagree": 0, "too_close_to_tell": 3}, "on_each_pair's_order": {"agree": 7, "disagree": 0, "too_close_to_tell": 3}, "mean_difference": 0.016, "mean_absolute_difference_as_percent_of_the_mean_size": 10.0, "mean_absolute_difference_in_changes_between_members_as_percent_of_their_mean_size": 10.4}, "HSE06+D3(BJ) against r²SCAN+rVV10": {"on_each_member's_sign": {"agree": 1, "disagree": 0, "too_close_to_tell": 2}, "on_each_pair's_order": {"agree": 2, "disagree": 0, "too_close_to_tell": 1}, "mean_difference": 0.03, "mean_absolute_difference_as_percent_of_the_mean_size": 5.8, "mean_absolute_difference_in_changes_between_members_as_percent_of_their_mean_size": 3.2}}}, {"quantity": "binding of the last atom, against a lone adatom, in eV", "methods_and_checks": ["Slab DFT in our DFT code, on the lowest flat and heaped clusters that a search with learned potentials and DFT found. Each semilocal method relaxed those, and any hybrid's or VASP's values are single points. A positive binding is a gain. One that breaks or much stretches a bond of the slab counts as reacted, and is used only where no other was found, or where most clusters react. A cluster is heaped if an atom sits on top of others, or stands over 1.2 Å above one and clearly further from the slab, so an upright one counts. Any other is called flat, and can be tilted, puckered or even three-dimensional. Either may be a saddle. This method missed our own marks against measurements. In r²SCAN+rVV10, dimers' binding on metals had a median error of 47% (0.09 eV; always guessing the measured median gives 34%), too strong in 6 of 14, with the right sign in 10 of 11 changes over 0.1 eV. Lone atoms' binding, nearly all on metals, had a median error of 26% (0.53 eV; always guessing the measured median gives 15%), too strong in 21 of 26, with the right sign in 48 of 62 changes over 0.1 eV. Whether the flat cluster of six is the lower gave the observed wetting in 50 of 59 pairs, and wrongly said 'wets' in 9 and 'does not wet' in 0, while guessing that metals alone are wetted gets 50. No nitride, silica or passivated face was among these. The search can miss a form's lowest cluster, and the slab, its mesh or a sheet's cell can be too small. A search of twice the effort from another seed, on 25 random pairs whose surface mostly stays intact, ended over 0.1 eV lower for 8 of 129 structures and as much higher for 1 (by at most 1.2 eV, or 11% of that one's binding against free atoms). It found 6 forms that the first hadn't, and missed 3. With a denser mesh (and a metal one layer thicker) or a wider sheet, the binding per atom of 12 clusters of four against free atoms moved by at most 0.09 eV (2%). Heaped less flat moved by at most 0.11 eV (10% of its mean size), but for one case whose new search missed the lowest heap, by 2.0 eV."], "members": [{"member": "2 atoms", "note": "Its flat form's atoms differ in height by 1.1 Å, so that form isn't a level layer. Its own record lists doubts.", "r²SCAN+rVV10": 2.25, "PBEsol": 2.61, "rev-vdW-DF2": 2.38, "HSE06+D3(BJ)": 2.21}, {"member": "3 atoms", "note": "Its own record lists doubts.", "r²SCAN+rVV10": 2.87, "PBEsol": 3.14, "rev-vdW-DF2": 2.82}, {"member": "4 atoms", "note": "Its flat form's atoms differ in height by 1.8 Å, so that form isn't a level layer. Its own record lists doubts.", "r²SCAN+rVV10": 3.23, "PBEsol": 3.71, "rev-vdW-DF2": 3.32}, {"member": "5 atoms", "note": "Its flat form's atoms differ in height by 1.9 Å, so that form isn't a level layer. Its own record lists doubts.", "r²SCAN+rVV10": 3.0, "PBEsol": 3.37, "rev-vdW-DF2": 2.95}, {"member": "6 atoms", "note": "Its flat form's atoms differ in height by 0.9 Å, so that form isn't a level layer. Its own record lists doubts.", "r²SCAN+rVV10": 3.42, "PBEsol": 3.75, "rev-vdW-DF2": 3.34}], "agreement": {"margin": 0.05, "all methods": {"on_each_member's_sign": {"agree": 5, "disagree": 0}, "on_each_pair's_order": {"agree": 9, "disagree": 0, "too_close_to_tell": 1}}, "PBEsol against r²SCAN+rVV10": {"on_each_member's_sign": {"agree": 5, "disagree": 0}, "on_each_pair's_order": {"agree": 9, "disagree": 0, "too_close_to_tell": 1}, "mean_difference": 0.362, "mean_absolute_difference_as_percent_of_the_mean_size": 12.3, "mean_absolute_difference_in_changes_between_members_as_percent_of_their_mean_size": 17.0}, "rev-vdW-DF2 against r²SCAN+rVV10": {"on_each_member's_sign": {"agree": 5, "disagree": 0}, "on_each_pair's_order": {"agree": 9, "disagree": 0, "too_close_to_tell": 1}, "mean_difference": 0.008, "mean_absolute_difference_as_percent_of_the_mean_size": 2.7, "mean_absolute_difference_in_changes_between_members_as_percent_of_their_mean_size": 20.7}}}]}